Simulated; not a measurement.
{"formula": "EuGdAl3O7", "space_group": "P2_1", "property": "Bader charges", "method": {"name": "r²SCAN, with Bader's analysis of the density", "program": "our DFT code", "known_error": "In our tests on over 100 crystals, our DFT code's and VASP's mean charges of an element differed by 0.01 e in the median, and by about 0.3 e at most, in perchlorates, where our DFT code's match a calculation with all the electrons."}, "notes": ["Sites are numbered by element in the order of the structure's list, and are given only where an element's atoms differ by 0.05 e or more.", "A Bader charge is not an oxidation state: in a salt it's usually smaller, and in an alloy it also counts how the atoms share the space.", "Our own script averages the atoms' charges, and gives any maximum of the density on a bond between two like atoms of a non-metal or metalloid to those atoms.", "The remaining notes are on the crystal's structure and ground state.", "r²SCAN can make the volume of a compound of divalent Eu 5% too small.", "r²SCAN puts europium's filled 4f states too high, so the real gap may be much wider than r²SCAN's.", "r²SCAN can choose the wrong magnetic order, or give one to a crystal that really has none."], "caution": "Some of these results are doubtful; see the notes after them.", "values": {"mean_charges_e": null}, "structure": {"cell": {"a": 5.129, "b": 7.788, "c": 7.82, "beta": 90.61}, "sites": [["Eu", "2a", 0.0094, 0, 0.0863], ["Gd", "2a", 0.0105, 0.3274, 0.4063], ["Al", "2a", 0.4591, 0.522, 0.5971], ["Al", "2a", 0.4628, 0.8087, 0.8833], ["Al", "2a", 0.4966, 0.1648, 0.7461], ["O", "2a", 0.2011, 0.3051, 0.1345], ["O", "2a", 0.203, 0.0227, 0.41], ["O", "2a", 0.2884, 0.5797, 0.4071], ["O", "2a", 0.2978, 0.9978, 0.8194], ["O", "2a", 0.3087, 0.3239, 0.6421], ["O", "2a", 0.3176, 0.6651, 0.7395], ["O", "2a", 0.3325, 0.757, 0.0829]], "relaxed_in": "r²SCAN", "starting_structure": "a guess, made by putting other elements into another crystal's structure, and relaxing or resizing it with learned potentials"}, "ground_state": {"method": "r²SCAN", "program": "our DFT code", "energy_above_hull_meV_per_atom": 8, "magnetic_order": "ferrimagnetic"}, "notes_on_the_results": {"notes": ["A run for this analysis departs from the ground state's: the energy differs by over 25 meV per atom and a moment differs by 7.85 μB. So one of the two isn't converged, or they are in different states. For that reason its figures, which follow, don't count as the crystal's values.", "Bader charges, in e, as each element's mean: Eu +1.69, Gd +2.19, Al +2.55 and O −1.65.", "Where an element's atoms differ, their charges by site are: O1 −1.58, O2 −1.58, O3 −1.66, O4 −1.68, O5 −1.67, O6 −1.67 and O7 −1.69.", "The atoms' regions have mean volumes, in Å³, of: Eu 18.6, Gd 14.9, Al 3.5 and O 16.0."]}, "run_times": {"this_property": ["Our DFT code, r²SCAN single point with Bader charges, with its SCF unconverged (24 atoms, 300 k-points, spin-polarised): 18 min on 16 vCPUs (Intel Xeon).", "Our DFT code, r²SCAN single point with Bader charges (24 atoms, 300 k-points, spin-polarised): 22 min on 32 vCPUs (Intel Xeon).", "Together these used 17 vCPU-hours."]}}